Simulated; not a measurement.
{"formula": "VMn4Co10Si5", "space_group": "R-3m", "property": "plasma frequency and Fermi velocity", "method": {"name": "r²SCAN", "program": "The DFT code and BoltzTraP2 26.3.1", "known_error": "In our tests on 28 metals, its plasma frequencies missed the measured ones by 13% in the median and were mostly too high, most of all in the magnets Fe and FeSn, at 1.7 and 2.6 times the measured."}, "notes": ["BoltzTraP2 interpolated the bands from 1938 irreducible k-points. The sums over the Fermi surface are at 300 K, without spin–orbit coupling. The plasma frequency is Drude's, unscreened. All electrons are taken to have one mean free path λ, which isn't calculated. Correlations that make electrons heavier are left out.", "These are the figures of the magnetic order that is given, and can change much with that order.", "The remaining notes are on the crystal's structure and ground state.", "r²SCAN can give a metal moments that are too large, or that the real one lacks, and can choose the wrong order."], "structure": {"cell": {"a": 3.961, "c": 48.437}, "sites": [["V", "3a", 0, 0, 0], ["Mn", "6c", 0, 0, 0.1999], ["Mn", "6c", 0, 0, 0.4002], ["Co", "6c", 0, 0, 0.0493], ["Co", "6c", 0, 0, 0.15], ["Co", "6c", 0, 0, 0.2501], ["Co", "6c", 0, 0, 0.3494], ["Co", "6c", 0, 0, 0.45], ["Si", "3b", 0, 0, 0.5], ["Si", "6c", 0, 0, 0.1004], ["Si", "6c", 0, 0, 0.2992]], "relaxed_in": "r²SCAN", "starting_structure": "a guess, made by putting other elements into another crystal's structure, and relaxing or resizing it with learned potentials"}, "values": {"plasma_frequency_eV": 3.0, "rms_fermi_velocity_1e5_m_per_s": 3.86, "resistivity_times_mean_free_path_1e-16_ohm_m2": 22.3, "lowest_plasma_frequency_eV": 1.86, "highest_plasma_frequency_eV": 3.43, "resistivity_times_mean_free_path_along_best_axis_1e-16_ohm_m2": 17.3, "resistivity_times_mean_free_path_along_worst_axis_1e-16_ohm_m2": 53.2, "spin_polarisation_of_current_percent": 100}, "ground_state": {"method": "r²SCAN", "program": "dft", "energy_above_hull_meV_per_atom": 0, "magnetic_order": "ferromagnetic"}, "notes_on_the_results": {"notes": ["The plasma frequency is 3.43 eV in the ab plane and 1.86 along c, with a root mean square of 3.00.", "The resistivity times λ is 17.3 × 10⁻¹⁶ Ω m² in the ab plane and 53.2 along c, with a harmonic mean of 22.3.", "The mean plasma frequency is 3.00 eV for the majority spin and 0.00 eV for the minority spin, which add in squares. In these sums the two spins have 0.25 and 0.00 states per eV and atom. With one relaxation time, the current's spin polarisation is 100%, in favour of the majority spin."]}, "run_times": {"this_property": ["r²SCAN single point with band energies, 23 runs (20 atoms, 1,250 k-points, spin-polarised): from 32 s (bands at 40 k-points) to 3.2 min (bands at 262 k-points) on 16 vCPUs, summing to 32 min.", "BoltzTraP2, band interpolation and Boltzmann transport, 5 runs (20 atoms, 17 bands): from 4 s (266 irreducible k-points) to 22 s (1,938 irreducible k-points) on 4 vCPUs (AMD EPYC), summing to 42 s.", "Together these used 8.7 vCPU-hours."]}}